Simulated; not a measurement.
{"formula": "Li4IrO5", "space_group": "P-1", "property": "altermagnetism and spin splitting", "method": {"name": "r²SCAN", "program": "dft", "known_error": "Its classing of a given order agreed with a second analysis for all 137 antiferromagnets in our tests, so it is as sure as the calculated order and structure."}, "notes": ["These values belong to the calculated collinear order, which may well not be the real one, and another order would have others.", "The values leave out spin–orbit coupling.", "The remaining notes are on the crystal's structure and ground state.", "With spin–orbit coupling a gap in r²SCAN is usually too narrow, so it needn't be nearer the real one than the gap without.", "The magnetic orders were compared without spin–orbit coupling, which is strong on Ir, and can change which is lowest.", "r²SCAN can choose the wrong magnetic order, or give one to a crystal that really has none."], "caution": "The crystal's structure or ground state is in some doubt; see the notes after the results.", "values": {"is_altermagnet": false, "largest_spin_moment_within_a_sphere_μB": 1.06}, "structure": {"cell": {"a": 5.037, "b": 5.068, "c": 7.695, "alpha": 108.48, "beta": 101.61, "gamma": 101.19}, "sites": [["Li", "1a", 0, 0, 0], ["Li", "1f", 0.5, 0, 0.5], ["Li", "2i", 0.0752, 0.1965, 0.6926], ["Li", "2i", 0.1975, 0.3928, 0.3949], ["Li", "2i", 0.2798, 0.5993, 0.1015], ["Ir", "2i", 0.3928, 0.788, 0.7869], ["O", "2i", 0.0693, 0.6062, 0.8451], ["O", "2i", 0.1645, 0.8093, 0.5678], ["O", "2i", 0.2742, 0.011, 0.2515], ["O", "2i", 0.3689, 0.1759, 0.9573], ["O", "2i", 0.4478, 0.4281, 0.6634]], "relaxed_in": "r²SCAN", "starting_structure": "a guess, made by putting other elements into another crystal's structure, and relaxing or resizing it with learned potentials"}, "ground_state": {"method": "r²SCAN", "program": "dft", "energy_above_hull_meV_per_atom": 0, "magnetic_order": "antiferromagnetic"}, "notes_on_the_results": {"notes": ["In the calculated order, spins are opposed in all of the Ir–Ir pairs at 3.12 Å. The real crystal's pattern can be another.", "It isn't an altermagnet, since a translation takes one spin's atoms to the other's, which makes the two spins' bands the same at every k-point. None of the orders that were searched is one.", "The remaining notes are on the crystal's structure and ground state.", "Without a U, the gap in r²SCAN of a compound with moments on an open d shell can be several times too narrow."]}}